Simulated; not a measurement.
{"formula": "Fr2NaPbF6", "space_group": "Fm-3m", "property": "magnetic ground state among collinear orders", "method": {"name": "r²SCAN", "program": "dft", "known_error": "On insulators without a U in our tests, it told rightly whether a magnet has a net moment or is an antiferromagnet in 124 of 135, missed measured ordered moments by 0.4 μB on average, and gave an order to 9 of 22 that really have none."}, "notes": ["The moments are spins alone, and a site's is that within a sphere whose radius is about 0.4 of its atom's shortest bond.", "The values with spin–orbit coupling rest on a further run, with no atom moved and the spins started along c. All the others leave it out.", "Nearly all the compounds of Fr from which the hull is built are copies of like elements' compounds, so a missing competing phase is likelier than usual."], "caution": "Some of these results are doubtful; see the notes after them.", "structure": {"cell": {"a": 9.213}, "sites": [["Fr", "8c", 0.25, 0.25, 0.25], ["Na", "4a", 0, 0, 0], ["Pb", "4b", 0.5, 0.5, 0.5], ["F", "24e", 0.2551, 0, 0]], "relaxed_in": "r²SCAN", "starting_structure": "a guess, made by putting other elements into another crystal's structure, with its cell estimated from like compounds, by learned potentials and a fit to DFT's volumes"}, "values": {"magnetic_order": "antiferromagnetic", "kind_of_order_is_decided_in_this_method": true, "net_moment_μB_per_formula_unit": 0.0, "site_moments_μB": {"Pb": [0.17, -0.17], "F": [0.1, -0.1]}, "with_spin_orbit": {"sizes_of_spin_moments_μB": {"Pb": 0.17}}, "without_it_on_the_same_k_points": {"sizes_of_spin_moments_μB": {"Pb": 0.17}}, "list_of_orders": [{"order": "the ground state's order (spins opposed in 2/3 of the Pb–Pb pairs at 6.51 Å)", "energy_meV_per_magnetic_atom": -2.1}, {"order": "spins opposed in half of the Pb–Pb pairs at 6.51 Å", "energy_meV_per_magnetic_atom": -1.6}, {"order": "parallel spins", "energy_meV_per_magnetic_atom": 0}, {"order": "no moments", "energy_meV_per_magnetic_atom": 11.6}]}, "ground_state": {"method": "r²SCAN", "program": "dft", "energy_above_hull_meV_per_atom": 27}, "notes_on_the_results": {"notes": ["By their coarse meshes of k-points, the list's energies can be several meV off.", "Spins are parallel out to 3.19 Å, and opposed in 2/3 of the F–F pairs at 3.32 Å and in none at 4.51 Å. With its spins parallel, the net moment is 0.99 μB per formula unit, which counts the spin outside the spheres too.", "This is the lowest state found from four collinear starts. The list's distances and energies, per Pb or F atom, are from rougher runs with fewer k-points, on the structure relaxed from parallel spins. With the full k-points, and relaxed only where that promised a gain, this state lies 2.1 meV per Pb or F atom below parallel spins. Relaxing this order promised next to no gain, so its structure is the one to which the parallel start relaxed. In the list, the states at 0 and +11.6 are metals.", "In r²SCAN, a gap as narrow as this crystal's is often half the real one, or less.", "By the formula's charges, its Pb has a partly filled s shell, so in the real crystal those ions may split into two valences, and have no moments. In our tests the lowest forms of BaBiO₃, SrBiO₃ and BiO₂ had two Bi sites and no moments."]}}